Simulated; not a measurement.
{"title": "The binding of Cl–O pairs in CuAl₂", "host": {"structure": "the θ phase", "space_group": "I4/mcm (140)", "sites_in_the_supercell": 96, "its_shortest_side_Å": 12.0}, "method": "Plane-wave PAW DFT in VASP 6.6.1, at 0 K and with no zero-point energy, in one periodic supercell of the ideal crystal. The learned potential PET-MAD proposed starts, and r²SCAN relaxed them. PBEsol and RPBE are single points on those structures, scaled to each one's own volume, and might themselves prefer others. All three share r²SCAN's corrections for a denser k-mesh and for elastic images. Relaxations were at a fixed lattice, at 420 eV on a 2×2×2 shifted mesh. The pairs' began shaken, and any symmetry that they nearly ended with was then made exact. The guests' values are from final single points at 500 eV, on a 4×4×4 shifted mesh, with Gaussian smearing of 0.2 eV extrapolated to none. The denser mesh is 6×6×6 shifted, with r²SCAN's density held, so VASP warns of its stress and forces, which aren't used. The ratios of the host's axes are r²SCAN's in our DFT code, another code. The potential relaxed 42 placings of the pair, and r²SCAN 4 of those: the nearest few, and the potential's lowest. So a lower form, or a bound one further apart, can have been missed. Sites are compared without the correction for images, in the limit where the host is rich in Al, and another composition can favour another site. No run with a guest had spin.", "definitions": "A binding energy is the total energy of the two lone guests' cells, less that of the pair's cell and the perfect one, so it's positive where they attract. It's corrected for each cell's elastic energy with its periodic images, by point dipoles in an anisotropic continuum, from r²SCAN's stresses and stiffness in all three methods. Each guest is on the site that r²SCAN found lowest for it alone, of those listed as tried, and may shift in a pair. Only the lowest place of each sort is given, and another, such as a second kind of void, can lie within 0.03 eV. The host lacks only the atoms that the guests replace. No further vacancy, antisite or third guest takes part, and nothing precipitates, though any of those may lie far lower. Spins are collinear, with no spin–orbit coupling. A relaxation volume is that by which the free crystal would swell, and a moment is that in the atom's own sphere. A guest's neighbours are the host's atoms up to 0.35 Å beyond its nearest. A lone guest's offset of under 0.1 Å from its site may only be left from a shaken start.", "lab_check": "Pairs in compounds haven't been checked against measurements.", "known_errors": "The cell's size is probably the largest error. Going from 108 to 256 atoms moved r²SCAN's binding energy of the closest pair by 0.004 eV (2%) for Al–Al in Cu and 0.005 (10%) for Cu–Cu in Al, but by 0.08 (48%) for Ti–O in Al, whose greatest fell by 0.06 (60%). So one of under about 0.1 eV may be the cell's, even where the methods agree. Relaxing at the coarser settings can leave 0.02 eV, which is 20% of a weak binding of 0.1 eV. In five cases, denser meshes moved r²SCAN's by up to 0.024 eV (at most 14% of a case's largest), and the other two methods', with the shared correction, by up to 0.04 (at most 42%). In two, a higher cutoff with harder datasets moved them by up to 0.008 eV (5%). Those tests moved a lone guest's relaxation volume by up to 1.3 Å³ (20%). A harder search with the same potential, from another seed, found no lower pair in 6 of 6 cases. All these tests were in Al or Cu, but for one of the self-consistent mesh in Mo. Halving the smearing moves a binding energy by 0.005 eV on average (5% of a weak one), and by up to 0.025. No second code has repeated these values.", "host's_volume_per_atom_Å³": {"r²SCAN": 14.35, "PBEsol": 14.46, "RPBE": 15.27}, "lone_guests_in_r²SCAN": {"Cl": {"site": "off-centre in a vacancy of Al", "other_sites_tried_eV_above_it": {"off-centre in a vacancy of Cu": 1.08, "between the sites": 0.2}, "neighbours_Å": "2 Al at 2.39, 1 Al at 2.43", "off_its_site_Å": 1.3, "Bader_charge": -1.04, "relaxation_volume_Å³": 14.5, "principal_elastic_dipoles_eV": [6.7, 11.1, 13.3]}, "O": {"site": "between the sites", "other_sites_tried_eV_above_it": {"off-centre in a vacancy of Al": 1.06, "between the sites, 2.9 Å from a vacancy of Cu": 0.55}, "neighbours_Å": "4 Al at 1.92", "Bader_charge": -1.82, "relaxation_volume_Å³": 5.4, "principal_elastic_dipoles_eV": [0.9, 5.5, 5.5]}}, "pairs": [{"distance_Å": 2.8, "binding_energy_eV": {"r²SCAN": -0.039, "PBEsol": -0.041, "RPBE": 0.085}, "of_which_the_corrections_eV": {"for_images": 0.048, "to_the_densest_mesh": 0.042}, "r²SCAN": {"shared_neighbours": 1, "change_in_relaxation_volume_Å³": 1.5, "host's_largest_move_Å": 0.52, "Cl": {"neighbours_Å": "2 Al at 2.34, 1 Al at 2.48", "off_its_site_Å": 1.41, "Bader_charge": -1.03}, "O": {"neighbours_Å": "2 Al at 1.79, 1 Al at 1.86", "Bader_charge": -1.73}}}, {"distance_Å": 2.93, "binding_energy_eV": {"r²SCAN": 0.299, "PBEsol": 0.388, "RPBE": 0.323}, "of_which_the_corrections_eV": {"for_images": 0.004, "to_the_densest_mesh": 0.052}, "r²SCAN": {"shared_neighbours": 2, "change_in_relaxation_volume_Å³": -4.0, "host's_largest_move_Å": 0.32, "Cl": {"neighbours_Å": "1 Al at 2.41, 2 Al at 2.47, 2 Cu at 2.74", "off_its_site_Å": 1.09, "Bader_charge": -1.01}, "O": {"neighbours_Å": "2 Al at 1.89, 2 Al at 1.95", "Bader_charge": -1.8}}}, {"distance_Å": 4.26, "binding_energy_eV": {"r²SCAN": 0.189, "PBEsol": 0.184, "RPBE": 0.169}, "of_which_the_corrections_eV": {"for_images": 0.046, "to_the_densest_mesh": 0.023}, "r²SCAN": {"shared_neighbours": 0, "change_in_relaxation_volume_Å³": -0.1, "host's_largest_move_Å": 0.49, "Cl": {"neighbours_Å": "2 Al at 2.37, 1 Al at 2.41", "off_its_site_Å": 1.34, "Bader_charge": -1.06}, "O": {"neighbours_Å": "1 Al at 1.90, 2 Al at 1.91, 1 Al at 1.94", "Bader_charge": -1.83}}}, {"distance_Å": 5.88, "binding_energy_eV": {"r²SCAN": 0.046, "PBEsol": 0.064, "RPBE": 0.056}, "of_which_the_corrections_eV": {"for_images": 0.023, "to_the_densest_mesh": 0.031}, "r²SCAN": {"shared_neighbours": 0, "change_in_relaxation_volume_Å³": -0.4, "host's_largest_move_Å": 0.47, "Cl": {"neighbours_Å": "2 Al at 2.39, 1 Al at 2.42", "off_its_site_Å": 1.29, "Bader_charge": -1.04}, "O": {"neighbours_Å": "1 Al at 1.90, 2 Al at 1.92, 1 Al at 1.96", "Bader_charge": -1.82}}}], "greatest_binding_energy_of_these_eV": {"r²SCAN": 0.299, "PBEsol": 0.388, "RPBE": 0.323}, "the_methods'_agreement": {"r²SCAN's_lowest_form_within_0.15_Å_of_the_closest": "attracts in r²SCAN, PBEsol and RPBE", "each_method's_lowest_form": "attracts in r²SCAN, PBEsol and RPBE", "methods_that_prefer_another_form_than_r²SCAN's_by_over_0.02_eV": "none"}, "pairing_constant": {"about": "The number of pairs over the product of the lone guests' numbers, all three counted per host atom, in a dilute solution at equilibrium. It's summed over the listed forms that bind, each by its number of orientations, and has no vibrational or magnetic entropy, so it's good only to an order of magnitude at best. It's less sure where a lone guest rattles on its site, as F does in Cu, whose 24 orientations could as well count as one. The guests may not move fast enough to reach it.", "log10_at_100_°C": {"r²SCAN": 4.5, "PBEsol": 5.7, "RPBE": 4.8}, "log10_at_400_°C": {"r²SCAN": 2.8, "PBEsol": 3.4, "RPBE": 2.9}}, "atoms_near_r²SCAN's_lowest_pair_Å": "Cl 0.00 0.00 0.00; O -0.46 -0.46 2.86; Al 0.66 0.66 3.91; Al -1.55 -1.55 3.95; Al -1.58 0.70 1.76; Al 0.70 -1.58 1.76; Al -1.60 -1.60 -0.85; Cu -0.47 2.67 0.39; Cu 2.67 -0.47 0.39; Al 1.79 1.79 1.65; Cu -3.52 -0.43 2.80; Cu -0.43 -3.52 2.80; Cu 2.63 -0.41 2.76; Cu -0.41 2.63 2.76; Al -2.57 1.70 -0.85; Al 1.70 -2.57 -0.85; Al -2.57 -2.57 1.57; Al 1.72 -2.58 4.08; Al -2.58 1.72 4.08; Cu -0.50 2.62 -2.01; Cu 2.62 -0.50 -2.01", "doubts": ["Some of these results are doubtful; see the notes after them."], "notes_on_the_results": {"doubts": ["For the lone Cl, a position between the sites lies only 0.20 eV higher, so it may be the real one.", "Alone, Cl is in effect an interstitial bound to a vacancy, so part of a binding may be to the vacancy.", "At 2.80 and 5.88 Å, the correction to the densest mesh is over half the size of r²SCAN's binding energy, and a denser one could change it again. The methods share that correction, so their agreement doesn't test it."]}, "run_times": ["a reference's energy against its size, by r²SCAN in VASP, 3 runs (4 to 6 atoms): 88 to 1,612 s each on 32 vCPUs (AMD EPYC).", "a reference's energy against its size, by PBEsol in VASP (6 atoms): 805 s on 32 vCPUs (AMD EPYC).", "a reference's energy against its size, by RPBE in VASP (6 atoms): 822 s on 32 vCPUs (AMD EPYC).", "a relaxation by r²SCAN at the quick settings, in VASP, 21 runs (96 to 97 atoms): 474 to 8,169 s each on 32 vCPUs (AMD EPYC, Intel Xeon).", "the strained host, for its stiffness, by r²SCAN in VASP, 6 runs (6 atoms): 891 to 1,284 s each on 32 vCPUs (AMD EPYC).", "tests of the perfect cell for a distortion and a moment, by r²SCAN in VASP (96 atoms): 3,405 s on 32 vCPUs (Intel Xeon).", "a single point by r²SCAN at the final settings, and on a denser mesh with its density held, in VASP, 13 runs (96 to 97 atoms): 1,790 to 17,175 s each on 32 vCPUs (AMD EPYC, Intel Xeon).", "a search with the learned potential PET-MAD, 13 runs: 33 to 168 s each on 8 vCPUs (AMD EPYC, Intel Xeon).", "a single point by PBEsol at the final settings, in VASP, 7 runs (96 to 97 atoms): 481 to 1,956 s each on 32 vCPUs (AMD EPYC, Intel Xeon).", "a single point by RPBE at the final settings, in VASP, 7 runs (96 to 97 atoms): 646 to 2,623 s each on 32 vCPUs (AMD EPYC, Intel Xeon)."]}